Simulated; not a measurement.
{"formula": "Ba3Ge6O12N2", "space_group": "P-3", "property": "band gap", "method": {"name": "HSE06, without phonons or spin–orbit coupling, but for the values that name the coupling", "program": "dft"}, "values": {"band_gap_eV": 4.97, "gap_type": "indirect", "valence_top_at": "A", "conduction_bottom_at": "Γ", "least_direct_gap_eV": 5.26, "least_direct_gap_at": "Γ", "band_gap_with_spin_orbit_eV": 4.97}, "structure": {"cell": {"a": 7.774, "c": 6.648}, "sites": [["Ba", "1a", 0, 0, 0], ["Ba", "2d", "1/3", "2/3", 0.1062], ["Ge", "6g", 0.1624, 0.4035, 0.6176], ["O", "6g", 0.0218, 0.3168, 0.3913], ["O", "6g", 0.0469, 0.3571, 0.8454], ["N", "2d", "1/3", "2/3", 0.5621]], "relaxed_in": "r²SCAN", "starting_structure": "a guess, made by putting other elements into another crystal's structure, and relaxing or resizing it with learned potentials"}, "ground_state": {"method": "r²SCAN", "program": "dft", "energy_above_hull_meV_per_atom": 0, "band_gap_eV": 3.89, "magnetic_order": "none"}, "notes_on_the_results": {"notes": ["Spin–orbit coupling doesn't change the gap in r²SCAN on this structure, and so is taken not to change HSE06's."], "on_the_method": {"known_error": "In our tests on crystals other than halides to which it gave 4 to 6 eV, HSE06 missed 14 measured band gaps by 0.4 eV on average, nearly always too narrow, and 28 edges of absorption by as much, either way."}}, "run_times": {"this_property": ["HSE06 single point with band energies (23 atoms, 18 k-points, bands at 2 k-points): 20 s on 16 vCPUs (AMD EPYC).", "r²SCAN+SOC single point with band energies (23 atoms, 36 k-points, with a search for the band edges over many further k-points): 22 s on 16 vCPUs (AMD EPYC).", "Together these used 11 vCPU-minutes.", "Of these, the runs added for a study of the band edges with spin–orbit coupling (methods run: r²SCAN+SOC) used 5.9 vCPU-minutes.", "A calculation may also rest on runs that weren't added for it."]}}